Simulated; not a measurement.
{"formula": "Bi14O16(SeO4)5", "space_group": "C2", "property": "orbital make-up of the electronic states", "method": {"name": "r²SCAN, with Löwdin's projections of the states", "program": "our DFT code", "known_error": "In our tests on 61 crystals, our DFT code and VASP agreed within 0.05 eV on a centre and 1 point on a share nine times in ten, but another choice of orbitals often changes a share by 10 to 60% of itself, and typically moves a centre by 0.1 eV, or by 0.3 for an early metal's d and 0.7 for a metal's p."}, "notes": ["Our DFT code projects the states on free atoms' orbitals, made orthogonal by Löwdin's method, and our own script averages over energy, so counts and shares are approximate.", "A shell's centre is the mean energy of the middle 80% of its filled states, over all its element's atoms, and its marks are the means around their 10% and 90% points. Its count includes its share of the bonds, so a formally empty shell has one too.", "What a shell has below the lowest energy that is counted, as in the 2s bands of N, O and F, is left out, so its count can be short.", "Energies are from the valence-band top, and states are counted down to −12 eV, or −17 for Bi 6s. A shell may have gaps between its marks, so its centre is a mean and needn't be a level. Weight in a distant band can pull a mark far out, and the centre too.", "The shares of the highest filled and the lowest empty state are means over any states that are degenerate with them. Those within 0.3 eV can differ, since a flatter band nearby can outweigh that state.", "The rest of the states lies in shells that aren't named, such as most elements' outer s, or in no orbital, as between the atoms.", "These states are calculated without spin–orbit coupling, which would split Bi 6p and Se 4p.", "The remaining notes are on the crystal's structure and ground state.", "With spin–orbit coupling a gap in r²SCAN is usually too narrow, so it needn't be nearer the real one than the gap without."], "caution": "The crystal's structure or ground state is in some doubt; see the notes after the results.", "structure": {"cell": {"a": 35.095, "b": 5.72, "c": 8.316, "beta": 101.44}, "sites": [["Bi", "4c", 0.0262, 0.0028, 0.3217], ["Bi", "4c", 0.0513, 0.499, 0.6129], ["Bi", "4c", 0.1021, 0.4945, 0.2621], ["Bi", "4c", 0.1314, 0.9895, 0.5538], ["Bi", "4c", 0.1788, 0.0031, 0.2172], ["Bi", "4c", 0.2107, 0.5707, 0.5323], ["Bi", "4c", 0.2441, 0, 0.8178], ["Se", "2a", 0, 0.4949, 0], ["Se", "4c", 0.0796, 0.0038, 0.938], ["Se", "4c", 0.1682, 0.5238, 0.893], ["O", "2b", 0, 0.2317, 0.5], ["O", "2b", 0, 0.7249, 0.5], ["O", "4c", 0.0132, 0.3366, 0.8538], ["O", "4c", 0.0356, 0.6575, 0.1016], ["O", "4c", 0.0443, 0.8658, 0.8116], ["O", "4c", 0.0669, 0.1319, 0.0991], ["O", "4c", 0.0732, 0.2731, 0.4307], ["O", "4c", 0.0778, 0.7592, 0.4444], ["O", "4c", 0.0967, 0.1939, 0.823], ["O", "4c", 0.1139, 0.8183, 0.0203], ["O", "4c", 0.1344, 0.5819, 0.7304], ["O", "4c", 0.1479, 0.2227, 0.3695], ["O", "4c", 0.1519, 0.7395, 0.3828], ["O", "4c", 0.1575, 0.4089, 0.0602], ["O", "4c", 0.1938, 0.7643, 0.9525], ["O", "4c", 0.1997, 0.9244, 0.6181], ["O", "4c", 0.1992, 0.3426, 0.8296], ["O", "4c", 0.2295, 0.7376, 0.3308], ["O", "4c", 0.232, 0.2197, 0.3066]], "relaxed_in": "r²SCAN", "starting_structure": "a guess, made by putting other elements into another crystal's structure, and relaxing or resizing it with learned potentials"}, "values": {"filled_shells": {"Bi 6s": {"electrons_per_atom": 1.8, "centre_eV": -7.91, "lower_mark_eV": -9.9, "upper_mark_eV": -0.7}, "Bi 6p": {"electrons_per_atom": 1.3, "centre_eV": -3.3, "lower_mark_eV": -5.6, "upper_mark_eV": -1.1}, "Se 4p": {"electrons_per_atom": 1.4, "centre_eV": -5.91, "lower_mark_eV": -6.6, "upper_mark_eV": -3.8}, "O 2p": {"electrons_per_atom": 4.9, "centre_eV": -2.55, "lower_mark_eV": -6.4, "upper_mark_eV": -0.6}}, "shares_within_0.3_eV_of_the_valence_band_top_percent": {"O 2p": 77, "Bi 6s": 16, "Bi 6p": 5, "the rest": 2}, "shares_within_0.3_eV_of_the_conduction_band_bottom_percent": {"Bi 6p": 59, "O 2p": 18, "Bi 6s": 3, "the rest": 21}, "shares_of_the_highest_filled_state_percent": {"O 2p": 77, "Bi 6s": 17, "Bi 6p": 4, "the rest": 2}, "shares_of_the_lowest_empty_state_percent": {"Bi 6p": 60, "O 2p": 17, "Bi 6s": 4, "the rest": 20}}, "ground_state": {"method": "r²SCAN", "program": "our DFT code", "energy_above_hull_meV_per_atom": 0, "magnetic_order": "none"}, "notes_on_the_results": {"notes": ["The remaining notes are on the crystal's structure and ground state.", "The ground state's band edges weren't searched for again with spin–orbit coupling, so its gap with that may be too wide.", "Without spin–orbit coupling, a wide gap in r²SCAN of an oxide of Bi is typically within about 10% of the measured edge of absorption."]}, "run_times": {"this_property": ["Our DFT code, r²SCAN single point with density of states (55 atoms, 75 k-points, 700-point k-mesh for the density of states): 18 min on 16 vCPUs (AMD EPYC)."]}}